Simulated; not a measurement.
{"material": "R-3m Cs₂O(0001) on Pm-3m CsCl(110)", "family": "junctions of semiconductors and insulators", "design": {"substrate": "CsCl", "film": "Cs2O", "fit": 1}, "method": "One abrupt interface between two stoichiometric slabs in vacuum, at 0 K, with the film strained to the substrate. Indices are on the axes of each space group's standard setting. Each crystal was relaxed beforehand in r²SCAN+rVV10 in VASP. The learned potential PET-MAD ranked its faces and endings, and with D3 chose the arrangement, and but for magnetic metals and some other magnets set the film's thinning and inner displacements and each slab's far face, which DFT holds as they are. r²SCAN+rVV10 in our DFT code (PAW, 480 eV, dipole correction) relaxed up to 6 Å on each side of the interface, and the same atoms of each slab alone, for up to three pairs of endings. The values are those of the pair with the highest work of separation less the cost of its two cuts, which is the potential's less what the bare slabs gain in DFT. Band edges are those of the unstrained bulk crystals in HSE06, plus any spin–orbit shift from r²SCAN in VASP, lined up by the atoms' potentials in each slab's middle, and followed to the interface along any field there.", "check_against_measurements": {"summary": "The valence offsets were compared with published measurements on 103 pairs, whatever face was measured, and the conduction offsets on 40, many of them derived from measured gaps. They were 0.91 and 0.93 eV off (root mean square). Half of the valence offsets were within 0.38 eV, but 19 missed by over 1 eV, and the worst by 3.9 eV. Sorted afterwards, those with a face that is said to be made neutral by a partly filled plane, or with a warning of a field, did no better than predicting no change, and those with a gap of over 6 eV were about 1.2 eV off. The work and the dipole are unchecked. About a fifth of the library was added after this comparison: most of its magnets, ordered alloys and semimetals, every crystal of over 24 atoms, and those with Pr, Nd or a noble gas.", "properties": {"valence offset": {"bar": "missed, with a mean error in a change of 0.92 eV, against a bar of 0.35 and 1.76 for predicting no change", "least_change_taken_as_resolved": "0.95 eV"}, "conduction offset": {"bar": "missed, with a mean error in a change of 0.70 eV, against a bar of 0.35 and 1.42 for predicting no change", "least_change_taken_as_resolved": "0.95 eV"}}}, "known_limit": "Our DFT code often warns that a k-mesh, which is shifted off Γ, lacks the crystal's symmetry. For 107 bulk crystals with that warning, the HSE06 gaps were within 0.1 eV of VASP's. Its effect on the slabs is untested.", "warnings": ["Nothing tests how far the two crystals would react in time, or whether this interface could be grown. Other faces, endings or oxygen contents can give very different values."], "substrate": {"formula": "CsCl", "space_group": "Pm-3m", "lattice_lengths_A": [4.092, 4.092, 4.092], "face": "(110)", "cells_in_the_ending": 1, "outer_planes_before_relaxing": "CsCl, CsCl at 2.9 Å", "on_the_relaxed_bare_face": "each element's outermost atom lies at a depth of 0.0 Å for Cs and 0.0 Å for Cl", "hse06_gap_eV": 6.59, "r2scan_rvv10_gap_without_spin_orbit_coupling_eV": 5.82, "spin_orbit_coupling_included": true, "bare_ionisation_energy_eV": 6.47, "bare_electron_affinity_eV": -0.12}, "film": {"formula": "Cs2O", "space_group": "R-3m", "lattice_lengths_A": [4.155, 4.155, 19.272], "face": "(0001)", "cells_in_the_ending": 1, "outer_planes_before_relaxing": "Cs, O at 1.5 Å", "on_the_relaxed_bare_face": "each element's outermost atom lies at a depth of 0.0 Å for Cs and 1.5 Å for O", "note": "The lattice lengths are the unstrained crystal's, and the bare levels the strained film's.", "hse06_gap_eV": 2.27, "r2scan_rvv10_gap_without_spin_orbit_coupling_eV": 1.58, "spin_orbit_coupling_included": true, "bare_ionisation_energy_eV": 2.28, "bare_electron_affinity_eV": 0.01}, "fit": "10 cells of Cs₂O(0001) on 6 of CsCl(110), with [10-10] along [1-11], in 142.1 Å² and 174 atoms; the film is strained by −1.5% and −3.5% in the plane and +3.3% along its normal", "values": {"valence_offset_eV": 4.45, "conduction_offset_eV": 0.13, "work_of_separation_J_per_m2": 0.2, "shortest_distance_across_A": 3.73, "interface_dipole_eV": 0.26, "alignment": "between types I and II, as the two conduction edges are nearly level"}, "standard_errors": {}, "definitions": {"valence_offset_eV": "The film's valence edge less the substrate's.", "conduction_offset_eV": "The film's conduction edge less the substrate's.", "work_of_separation_J_per_m2": "The energy to part the interface into two relaxed slabs, with the film still strained.", "shortest_distance_across_A": "The shortest distance between an atom of the substrate and one of the film.", "interface_dipole_eV": "How far joining raises the film's levels against the substrate's, from where a common vacuum level puts them."}, "search": ["the learned potential PET-MAD, with D3's dispersion, relaxed 32 placings, and has a work of separation of 0.20 J/m² for this one", "CsCl ends, before relaxing and in one cell of its face, in CsCl, CsCl at 2.9 Å", "Cs₂O ends, before relaxing and in one cell of its face, in Cs, O at 1.5 Å"], "other_endings": [], "bonding": "shortest distance across 3.73 Å (Cs–Cl, the film's atom first); contacts within 1.17 times their covalent radii and 0.7 Å of both atoms' shortest: Cs–Cl 4.2 per nm² at 3.73–4.04 Å, Cs–Cs 7.0 per nm² at 3.87–4.55 Å", "structure": {"cell_A": [[4.092, 5.788, 0.0], [-16.37, 11.575, 0.0], [0.0, 0.0, 50.4]], "symbols": "Cs Cl Cs Cl Cs Cl Cs Cl Cs Cl Cs Cl Cs Cl Cs Cl Cs Cl Cs Cl Cs Cl Cs Cl Cs Cl Cs Cl Cs Cl Cs Cl Cs Cl Cs Cl Cs Cl Cs Cl Cs Cl Cs Cl Cs Cl Cs Cl Cs Cl Cs Cl Cs Cl Cs Cl Cs Cl Cs Cl Cs Cl Cs Cl Cs Cl Cs Cl Cs Cl Cs Cl Cs Cl Cs Cl Cs Cl Cs Cl Cs Cl Cs Cl Cs O Cs Cs O Cs Cs O Cs Cs O Cs Cs O Cs Cs O Cs Cs O Cs Cs O Cs Cs O Cs Cs O Cs Cs O Cs Cs O Cs Cs O Cs Cs O Cs Cs O Cs Cs O Cs Cs O Cs Cs O Cs Cs O Cs Cs O Cs Cs O Cs Cs O Cs Cs O Cs Cs O Cs Cs O Cs Cs O Cs Cs O Cs Cs O Cs Cs O Cs Cs O Cs", "substrate_atoms": 84, "positions_from_the_learned_potential_A": [[-16.37, 11.57, 6.62], [-10.23, 14.47, 6.64], [-12.27, 14.48, 9.51], [-14.33, 11.58, 9.49], [-12.28, 11.58, 12.42], [-10.23, 14.47, 12.42], [-12.28, 14.47, 15.31], [-10.23, 11.58, 15.31], [-12.28, 11.58, 18.21], [-10.23, 14.47, 18.21], [-12.28, 14.48, 21.07], [-10.24, 11.56, 21.16], [-12.26, 11.58, 23.91], [-10.24, 14.48, 24.02], [-8.18, 11.57, 6.62], [-6.14, 8.68, 6.64], [-8.18, 8.69, 9.51], [-6.14, 11.58, 9.49], [-4.09, 11.58, 12.42], [-6.14, 8.68, 12.42], [-8.18, 8.68, 15.31], [-6.14, 5.79, 15.31], [-4.09, 11.58, 18.21], [-6.14, 8.68, 18.21], [-8.18, 8.68, 21.08], [-6.14, 5.8, 21.18], [-8.17, 5.78, 23.99], [-6.11, 8.71, 24.15], [-12.27, 11.57, 6.62], [-10.23, 8.68, 6.64], [-12.27, 8.69, 9.51], [-10.23, 11.58, 9.49], [-8.18, 11.58, 12.42], [-10.23, 8.68, 12.42], [-8.18, 14.47, 15.31], [-6.14, 11.58, 15.31], [-8.18, 11.58, 18.21], [-10.23, 8.68, 18.21], [-8.18, 14.46, 21.06], [-6.14, 11.57, 21.19], [-8.21, 11.58, 23.91], [-10.24, 8.66, 24.07], [-8.18, 5.79, 6.62], [-2.05, 8.68, 6.64], [-4.08, 8.69, 9.51], [-6.14, 5.79, 9.49], [-4.09, 5.79, 12.42], [-2.05, 8.68, 12.42], [-4.09, 8.68, 15.31], [-2.05, 5.79, 15.31], [-4.09, 5.79, 18.21], [-2.05, 8.68, 18.21], [-4.08, 8.71, 21.07], [-2.04, 5.79, 21.15], [-4.07, 5.85, 23.88], [-1.99, 8.71, 24.08], [0.0, 5.79, 6.62], [-14.32, 14.47, 6.64], [0.01, 2.9, 9.51], [2.04, 5.79, 9.49], [0.0, 0.0, 12.42], [2.05, 2.89, 12.42], [-0.0, 2.89, 15.31], [-14.32, 11.58, 15.31], [0.0, 0.0, 18.21], [-14.32, 14.47, 18.21], [-0.0, 2.88, 21.06], [-14.34, 11.58, 21.18], [0.01, 0.03, 23.96], [-14.33, 14.46, 24.15], [-4.09, 5.79, 6.62], [-2.05, 2.89, 6.64], [-4.08, 2.9, 9.51], [-2.05, 5.79, 9.49], [-0.0, 5.79, 12.42], [-2.05, 2.89, 12.42], [0.0, 8.68, 15.31], [2.05, 5.79, 15.31], [-0.0, 5.79, 18.21], [-2.05, 2.89, 18.21], [-4.08, 2.9, 21.08], [2.05, 5.78, 21.17], [0.01, 5.74, 23.87], [-2.07, 2.9, 24.11], [-10.89, 15.87, 43.78], [-9.94, 13.76, 42.2], [-12.26, 13.92, 40.68], [-9.94, 13.75, 37.23], [-12.26, 13.94, 35.68], [-11.31, 11.81, 34.12], [-12.24, 13.95, 30.78], [-11.36, 11.84, 29.23], [-9.94, 13.76, 27.64], [2.21, 6.61, 43.78], [3.16, 4.5, 42.2], [0.83, 4.66, 40.68], [3.15, 4.49, 37.23], [0.84, 4.68, 35.68], [1.79, 2.55, 34.12], [0.83, 4.72, 30.71], [1.81, 2.56, 29.32], [-13.24, 15.98, 27.66], [1.8, 2.55, 43.78], [-13.62, 12.02, 42.2], [0.43, 0.61, 40.68], [-13.62, 12.01, 37.23], [0.43, 0.63, 35.68], [-10.9, 15.86, 34.12], [0.41, 0.62, 30.73], [-10.89, 15.86, 29.23], [-13.66, 12.04, 27.69], [-1.07, 8.92, 43.78], [-0.12, 6.81, 42.2], [-2.44, 6.98, 40.68], [-0.12, 6.8, 37.23], [-2.44, 7.0, 35.68], [-1.49, 4.86, 34.12], [-2.45, 6.96, 30.76], [-1.49, 4.88, 29.18], [-0.13, 6.88, 27.67], [-1.48, 4.87, 43.78], [-0.52, 2.76, 42.2], [-2.85, 2.93, 40.68], [-0.53, 2.75, 37.23], [-2.84, 2.94, 35.68], [2.2, 6.6, 34.12], [-2.76, 2.94, 30.76], [2.2, 6.62, 29.18], [-0.52, 2.75, 27.57], [-4.34, 11.24, 43.78], [-3.39, 9.13, 42.2], [-5.71, 9.29, 40.68], [-3.39, 9.12, 37.23], [-5.71, 9.31, 35.68], [-4.76, 7.18, 34.12], [-5.66, 9.33, 30.72], [-4.76, 7.17, 29.22], [-3.38, 9.05, 27.6], [-4.75, 7.18, 43.78], [-3.8, 5.08, 42.2], [-6.12, 5.24, 40.68], [-3.8, 5.07, 37.23], [-6.12, 5.26, 35.68], [-1.08, 8.92, 34.12], [-6.17, 5.29, 30.73], [-1.06, 8.91, 29.38], [-3.85, 4.96, 27.71], [-7.62, 13.55, 43.78], [-6.66, 11.44, 42.2], [-8.99, 11.61, 40.68], [-6.67, 11.43, 37.23], [-8.98, 11.63, 35.68], [-8.04, 9.5, 34.12], [-9.0, 11.65, 30.72], [-7.99, 9.54, 29.27], [-6.65, 11.43, 27.64], [-8.02, 9.5, 43.78], [-7.07, 7.39, 42.2], [-9.4, 7.56, 40.68], [-7.08, 7.38, 37.23], [-9.39, 7.57, 35.68], [-4.35, 11.23, 34.12], [-9.36, 7.57, 30.73], [-4.36, 11.24, 29.13], [-7.05, 7.47, 27.62], [-11.3, 11.81, 43.78], [-10.35, 9.71, 42.2], [-12.67, 9.87, 40.68], [-10.35, 9.7, 37.23], [-12.67, 9.89, 35.68], [-7.63, 13.55, 34.12], [-12.66, 9.9, 30.74], [-7.56, 13.55, 29.25], [-10.34, 9.67, 27.65]], "relaxed_positions_A": [[-16.37, 11.57, 6.62], [-10.23, 14.47, 6.64], [-12.27, 14.48, 9.51], [-14.33, 11.58, 9.49], [-12.28, 11.58, 12.42], [-10.23, 14.47, 12.42], [-12.28, 14.47, 15.31], [-10.23, 11.58, 15.31], [-12.28, 11.58, 18.21], [-10.23, 14.47, 18.21], [-12.28, 14.48, 21.11], [-10.23, 11.57, 21.11], [-12.25, 11.57, 23.95], [-10.23, 14.49, 23.95], [-8.18, 11.57, 6.62], [-6.14, 8.68, 6.64], [-8.18, 8.69, 9.51], [-6.14, 11.58, 9.49], [-4.09, 11.58, 12.42], [-6.14, 8.68, 12.42], [-8.18, 8.68, 15.31], [-6.14, 5.79, 15.31], [-4.09, 11.58, 18.21], [-6.14, 8.68, 18.21], [-8.18, 8.67, 21.12], [-6.15, 5.8, 21.13], [-8.19, 5.78, 24.03], [-6.13, 8.7, 24.03], [-12.27, 11.57, 6.62], [-10.23, 8.68, 6.64], [-12.27, 8.69, 9.51], [-10.23, 11.58, 9.49], [-8.18, 11.58, 12.42], [-10.23, 8.68, 12.42], [-8.18, 14.47, 15.31], [-6.14, 11.58, 15.31], [-8.18, 11.58, 18.21], [-10.23, 8.68, 18.21], [-8.18, 14.47, 21.09], [-6.14, 11.57, 21.13], [-8.21, 11.58, 23.95], [-10.23, 8.66, 23.97], [-8.18, 5.79, 6.62], [-2.05, 8.68, 6.64], [-4.08, 8.69, 9.51], [-6.14, 5.79, 9.49], [-4.09, 5.79, 12.42], [-2.05, 8.68, 12.42], [-4.09, 8.68, 15.31], [-2.05, 5.79, 15.31], [-4.09, 5.79, 18.21], [-2.05, 8.68, 18.21], [-4.09, 8.7, 21.11], [-2.04, 5.79, 21.11], [-4.1, 5.83, 23.91], [-2.02, 8.68, 24.0], [0.0, 5.79, 6.62], [-14.32, 14.47, 6.64], [0.01, 2.9, 9.51], [2.04, 5.79, 9.49], [0.0, 0.0, 12.42], [2.05, 2.89, 12.42], [0.0, 2.89, 15.31], [-14.32, 11.58, 15.31], [0.0, 0.0, 18.21], [-14.32, 14.47, 18.21], [0.0, 2.89, 21.11], [-14.32, 11.59, 21.13], [0.02, 0.03, 23.99], [-14.32, 14.46, 24.05], [-4.09, 5.79, 6.62], [-2.05, 2.89, 6.64], [-4.08, 2.9, 9.51], [-2.05, 5.79, 9.49], [0.0, 5.79, 12.42], [-2.05, 2.89, 12.42], [0.0, 8.68, 15.31], [2.05, 5.79, 15.31], [0.0, 5.79, 18.21], [-2.05, 2.89, 18.21], [-4.09, 2.89, 21.11], [2.05, 5.79, 21.12], [0.0, 5.75, 23.93], [-2.07, 2.89, 24.01], [-10.89, 15.86, 43.92], [-9.94, 13.75, 42.34], [-12.26, 13.92, 40.82], [-9.94, 13.74, 37.37], [-12.26, 13.94, 35.81], [-11.31, 11.8, 34.25], [-12.24, 13.93, 30.74], [-11.36, 11.83, 29.13], [-9.94, 13.77, 27.6], [2.21, 6.6, 43.92], [3.16, 4.49, 42.34], [0.83, 4.66, 40.82], [3.15, 4.48, 37.37], [0.84, 4.68, 35.81], [1.79, 2.54, 34.25], [0.83, 4.68, 30.72], [1.82, 2.55, 29.22], [-13.25, 16.0, 27.63], [1.8, 2.55, 43.92], [-13.62, 12.02, 42.34], [0.43, 0.61, 40.82], [-13.62, 12.01, 37.37], [0.43, 0.62, 35.81], [-10.9, 15.86, 34.25], [0.41, 0.62, 30.72], [-10.9, 15.87, 29.18], [-13.66, 12.03, 27.64], [-1.07, 8.91, 43.92], [-0.12, 6.81, 42.34], [-2.44, 6.97, 40.82], [-0.12, 6.8, 37.37], [-2.44, 6.99, 35.81], [-1.49, 4.86, 34.25], [-2.44, 6.99, 30.75], [-1.49, 4.87, 29.18], [-0.12, 6.86, 27.66], [-1.48, 4.86, 43.92], [-0.52, 2.75, 42.34], [-2.85, 2.92, 40.82], [-0.53, 2.75, 37.37], [-2.84, 2.94, 35.81], [2.2, 6.6, 34.25], [-2.8, 2.94, 30.77], [2.18, 6.61, 29.17], [-0.54, 2.75, 27.58], [-4.34, 11.23, 43.92], [-3.39, 9.12, 42.34], [-5.71, 9.29, 40.82], [-3.39, 9.11, 37.37], [-5.71, 9.31, 35.81], [-4.76, 7.17, 34.25], [-5.67, 9.34, 30.71], [-4.74, 7.18, 29.19], [-3.38, 9.07, 27.58], [-4.75, 7.18, 43.92], [-3.8, 5.07, 42.34], [-6.12, 5.24, 40.82], [-3.8, 5.06, 37.37], [-6.12, 5.25, 35.81], [-1.08, 8.91, 34.25], [-6.15, 5.28, 30.7], [-1.04, 8.92, 29.25], [-3.8, 5.01, 27.68], [-7.61, 13.55, 43.92], [-6.66, 11.44, 42.34], [-8.99, 11.6, 40.82], [-6.67, 11.43, 37.37], [-8.98, 11.62, 35.81], [-8.04, 9.49, 34.25], [-9.0, 11.64, 30.68], [-7.99, 9.53, 29.18], [-6.64, 11.44, 27.61], [-8.02, 9.49, 43.92], [-7.07, 7.38, 42.34], [-9.4, 7.55, 40.82], [-7.08, 7.38, 37.37], [-9.39, 7.57, 35.81], [-4.35, 11.23, 34.25], [-9.36, 7.58, 30.71], [-4.36, 11.25, 29.09], [-7.03, 7.46, 27.59], [-11.3, 11.81, 43.92], [-10.35, 9.7, 42.34], [-12.67, 9.87, 40.82], [-10.35, 9.69, 37.37], [-12.67, 9.88, 35.81], [-7.63, 13.54, 34.25], [-12.66, 9.9, 30.71], [-7.58, 13.55, 29.19], [-10.35, 9.66, 27.6]], "largest_force_eV_per_A": 0.048}, "run_times": ["structure search with the learned potential PET-MAD and D3 (174 atoms): 185 s on 16 vCPUs (AMD EPYC).", "r²SCAN+rVV10 potentials and edges of a bulk crystal in our DFT code, 2 runs (2 to 3 atoms): 3 to 5 s each on 16 vCPUs (AMD EPYC).", "HSE06 band edges of a bulk crystal in our DFT code, 2 runs (2 to 3 atoms): 5 to 13 s each on 16 vCPUs (AMD EPYC, Intel Xeon).", "r²SCAN+rVV10 relaxation of a slab in our DFT code, 3 runs (84 to 174 atoms): 86 to 685 s each on 16 vCPUs (AMD EPYC, Intel Xeon).", "r²SCAN+rVV10 single point of a slab in our DFT code, 3 runs (84 to 174 atoms): 76 to 483 s each on 16 vCPUs (AMD EPYC, Intel Xeon)."]}